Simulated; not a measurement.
{"series": "Mg clusters on bare tetragonal W₂N(001), of the β-Mo₂N type", "what_changes": "the number of atoms", "about": "These values are gathered from the members' own records, and the series may have further members that aren't given here. A pair of members is compared in the methods that have both. The methods disagree on it if two put it in opposite orders, each by more than any stated margin, and it's otherwise too close to tell if one is within that margin. Signs are counted likewise. A percentage is null where the mean size is within the margin. Agreement between methods doesn't show that they're right.", "quantities": [{"quantity": "heaped less flat, for the whole cluster (positive if flat is lower), in eV", "methods_and_checks": ["Slab DFT in our DFT code, on the lowest flat and heaped clusters that a search with learned potentials and DFT found. Each semilocal method relaxed those, and any hybrid's or VASP's values are single points. A positive binding is a gain. One that breaks or much stretches a bond of the slab counts as reacted, and is used only where no other was found, or where most clusters react. A cluster is heaped if an atom sits on top of others, or stands over 1.2 Å above one and clearly further from the slab, so an upright one counts. Any other is called flat, and can be tilted, puckered or even three-dimensional. Either may be a saddle. This method missed our own marks against measurements. In r²SCAN+rVV10, dimers' binding on metals had a median error of 47% (0.09 eV; always guessing the measured median gives 34%), too strong in 6 of 14, with the right sign in 10 of 11 changes over 0.1 eV. Lone atoms' binding, nearly all on metals, had a median error of 26% (0.53 eV; always guessing the measured median gives 15%), too strong in 21 of 26, with the right sign in 48 of 62 changes over 0.1 eV. Whether the flat cluster of six is the lower gave the observed wetting in 50 of 59 pairs, and wrongly said 'wets' in 9 and 'does not wet' in 0, while guessing that metals alone are wetted gets 50. No nitride, silica or passivated face was among these. The search can miss a form's lowest cluster, and the slab, its mesh or a sheet's cell can be too small. A search of twice the effort from another seed, on 25 random pairs whose surface mostly stays intact, ended over 0.1 eV lower for 8 of 129 structures and as much higher for 1 (by at most 1.2 eV, or 11% of that one's binding against free atoms). It found 6 forms that the first hadn't, and missed 3. With a denser mesh (and a metal one layer thicker) or a wider sheet, the binding per atom of 12 clusters of four against free atoms moved by at most 0.09 eV (2%). Heaped less flat moved by at most 0.11 eV (10% of its mean size), but for one case whose new search missed the lowest heap, by 2.0 eV."], "members": [{"member": "2 atoms", "note": "Its own record lists doubts.", "PBEsol": 2.05, "RPBE": 1.53}, {"member": "5 atoms", "note": "Its own record lists doubts.", "PBEsol": 1.36, "r²SCAN+rVV10": 1.4, "RPBE": 0.94}, {"member": "6 atoms", "note": "Its own record lists doubts.", "PBEsol": 1.37, "r²SCAN+rVV10": 1.47, "RPBE": 0.93}], "agreement": {"margin": 0.05, "all methods": {"on_each_member's_sign": {"agree": 3, "disagree": 0}, "on_each_pair's_order": {"agree": 2, "disagree": 0, "too_close_to_tell": 1}}, "RPBE against PBEsol": {"on_each_member's_sign": {"agree": 3, "disagree": 0}, "on_each_pair's_order": {"agree": 2, "disagree": 0, "too_close_to_tell": 1}, "mean_difference": -0.46, "mean_absolute_difference_as_percent_of_the_mean_size": 28.9, "mean_absolute_difference_in_changes_between_members_as_percent_of_their_mean_size": 14.5}, "r²SCAN+rVV10 against PBEsol": {"on_each_member's_sign": {"agree": 2, "disagree": 0}, "on_each_pair's_order": {"agree": 0, "disagree": 0, "too_close_to_tell": 1}, "mean_difference": 0.07, "mean_absolute_difference_as_percent_of_the_mean_size": 5.1, "mean_absolute_difference_in_changes_between_members_as_percent_of_their_mean_size": null}}}, {"quantity": "binding of the last atom, against a lone adatom, in eV", "methods_and_checks": ["Slab DFT in our DFT code, on the lowest flat and heaped clusters that a search with learned potentials and DFT found. Each semilocal method relaxed those, and any hybrid's or VASP's values are single points. A positive binding is a gain. One that breaks or much stretches a bond of the slab counts as reacted, and is used only where no other was found, or where most clusters react. A cluster is heaped if an atom sits on top of others, or stands over 1.2 Å above one and clearly further from the slab, so an upright one counts. Any other is called flat, and can be tilted, puckered or even three-dimensional. Either may be a saddle. This method missed our own marks against measurements. In r²SCAN+rVV10, dimers' binding on metals had a median error of 47% (0.09 eV; always guessing the measured median gives 34%), too strong in 6 of 14, with the right sign in 10 of 11 changes over 0.1 eV. Lone atoms' binding, nearly all on metals, had a median error of 26% (0.53 eV; always guessing the measured median gives 15%), too strong in 21 of 26, with the right sign in 48 of 62 changes over 0.1 eV. Whether the flat cluster of six is the lower gave the observed wetting in 50 of 59 pairs, and wrongly said 'wets' in 9 and 'does not wet' in 0, while guessing that metals alone are wetted gets 50. No nitride, silica or passivated face was among these. The search can miss a form's lowest cluster, and the slab, its mesh or a sheet's cell can be too small. A search of twice the effort from another seed, on 25 random pairs whose surface mostly stays intact, ended over 0.1 eV lower for 8 of 129 structures and as much higher for 1 (by at most 1.2 eV, or 11% of that one's binding against free atoms). It found 6 forms that the first hadn't, and missed 3. With a denser mesh (and a metal one layer thicker) or a wider sheet, the binding per atom of 12 clusters of four against free atoms moved by at most 0.09 eV (2%). Heaped less flat moved by at most 0.11 eV (10% of its mean size), but for one case whose new search missed the lowest heap, by 2.0 eV."], "members": [{"member": "2 atoms", "note": "Its own record lists doubts.", "PBEsol": 0.18, "r²SCAN+rVV10": 0.25, "RPBE": 0.25}, {"member": "3 atoms", "note": "Its own record lists doubts.", "PBEsol": 0.38, "r²SCAN+rVV10": 0.38, "RPBE": 0.4}, {"member": "4 atoms", "note": "Its own record lists doubts.", "PBEsol": 0.5, "r²SCAN+rVV10": 0.67, "RPBE": 0.58}, {"member": "5 atoms", "note": "Its own record lists doubts.", "PBEsol": 0.3, "r²SCAN+rVV10": 0.24, "RPBE": 0.3}, {"member": "6 atoms", "note": "Its own record lists doubts.", "PBEsol": 0.31, "r²SCAN+rVV10": 0.31, "RPBE": 0.29}], "agreement": {"margin": 0.05, "all methods": {"on_each_member's_sign": {"agree": 5, "disagree": 0}, "on_each_pair's_order": {"agree": 7, "disagree": 0, "too_close_to_tell": 3}}, "r²SCAN+rVV10 against PBEsol": {"on_each_member's_sign": {"agree": 5, "disagree": 0}, "on_each_pair's_order": {"agree": 8, "disagree": 0, "too_close_to_tell": 2}, "mean_difference": 0.036, "mean_absolute_difference_as_percent_of_the_mean_size": 18.0, "mean_absolute_difference_in_changes_between_members_as_percent_of_their_mean_size": 73.6}, "RPBE against PBEsol": {"on_each_member's_sign": {"agree": 5, "disagree": 0}, "on_each_pair's_order": {"agree": 7, "disagree": 0, "too_close_to_tell": 3}, "mean_difference": 0.03, "mean_absolute_difference_as_percent_of_the_mean_size": 11.4, "mean_absolute_difference_in_changes_between_members_as_percent_of_their_mean_size": 37.5}}}, {"quantity": "energy per atom over the bulk metal, in eV", "methods_and_checks": ["Slab DFT in our DFT code, on the lowest flat and heaped clusters that a search with learned potentials and DFT found. Each semilocal method relaxed those, and any hybrid's or VASP's values are single points. A positive binding is a gain. One that breaks or much stretches a bond of the slab counts as reacted, and is used only where no other was found, or where most clusters react. A cluster is heaped if an atom sits on top of others, or stands over 1.2 Å above one and clearly further from the slab, so an upright one counts. Any other is called flat, and can be tilted, puckered or even three-dimensional. Either may be a saddle. This method missed our own marks against measurements. In r²SCAN+rVV10, dimers' binding on metals had a median error of 47% (0.09 eV; always guessing the measured median gives 34%), too strong in 6 of 14, with the right sign in 10 of 11 changes over 0.1 eV. Lone atoms' binding, nearly all on metals, had a median error of 26% (0.53 eV; always guessing the measured median gives 15%), too strong in 21 of 26, with the right sign in 48 of 62 changes over 0.1 eV. Whether the flat cluster of six is the lower gave the observed wetting in 50 of 59 pairs, and wrongly said 'wets' in 9 and 'does not wet' in 0, while guessing that metals alone are wetted gets 50. No nitride, silica or passivated face was among these. The search can miss a form's lowest cluster, and the slab, its mesh or a sheet's cell can be too small. A search of twice the effort from another seed, on 25 random pairs whose surface mostly stays intact, ended over 0.1 eV lower for 8 of 129 structures and as much higher for 1 (by at most 1.2 eV, or 11% of that one's binding against free atoms). It found 6 forms that the first hadn't, and missed 3. With a denser mesh (and a metal one layer thicker) or a wider sheet, the binding per atom of 12 clusters of four against free atoms moved by at most 0.09 eV (2%). Heaped less flat moved by at most 0.11 eV (10% of its mean size), but for one case whose new search missed the lowest heap, by 2.0 eV."], "members": [{"member": "2 atoms", "note": "Its own record lists doubts.", "PBEsol": -0.47, "r²SCAN+rVV10": -0.52, "RPBE": -0.22}, {"member": "3 atoms", "note": "Its own record lists doubts.", "PBEsol": -0.56, "r²SCAN+rVV10": -0.6, "RPBE": -0.31}, {"member": "4 atoms", "note": "Its own record lists doubts.", "PBEsol": -0.64, "r²SCAN+rVV10": -0.72, "RPBE": -0.41}, {"member": "5 atoms", "note": "Its own record lists doubts.", "PBEsol": -0.65, "r²SCAN+rVV10": -0.7, "RPBE": -0.4}, {"member": "6 atoms", "note": "Its own record lists doubts.", "PBEsol": -0.65, "r²SCAN+rVV10": -0.7, "RPBE": -0.4}], "agreement": {"margin": 0.04, "all methods": {"on_each_member's_sign": {"agree": 5, "disagree": 0}, "on_each_pair's_order": {"agree": 7, "disagree": 0, "too_close_to_tell": 3}}, "r²SCAN+rVV10 against PBEsol": {"on_each_member's_sign": {"agree": 5, "disagree": 0}, "on_each_pair's_order": {"agree": 7, "disagree": 0, "too_close_to_tell": 3}, "mean_difference": -0.054, "mean_absolute_difference_as_percent_of_the_mean_size": 9.1, "mean_absolute_difference_in_changes_between_members_as_percent_of_their_mean_size": 17.8}, "RPBE against PBEsol": {"on_each_member's_sign": {"agree": 5, "disagree": 0}, "on_each_pair's_order": {"agree": 7, "disagree": 0, "too_close_to_tell": 3}, "mean_difference": 0.246, "mean_absolute_difference_as_percent_of_the_mean_size": 41.4, "mean_absolute_difference_in_changes_between_members_as_percent_of_their_mean_size": 8.9}}}]}